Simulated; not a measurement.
{"series": "Adsorption of the hydrides of Ge, As, Se and Br on hydroxylated β-Ga₂O₃(010), with 5.8 terminal OH and 5.8 bridging OH per nm²", "what_changes": "the element", "about": "These values are gathered from the members' own records, and the series may have further members that aren't given here. A pair of members is compared in the methods that have both. The methods disagree on it if two put it in opposite orders, each by more than any stated margin, and it's otherwise too close to tell if one is within that margin. Signs are counted likewise. A percentage is null where the mean size is within the margin. Agreement between methods doesn't show that they're right.", "quantities": [{"quantity": "adsorption energy, in eV", "methods_and_checks": ["Plane-wave PAW DFT, with one adsorbate in a periodic slab's cell. A learned potential proposed the poses, r²SCAN+rVV10 relaxed the best, and the other functionals took its lowest structure, which they relaxed again on metals and left as it was elsewhere, so another form may be lower in them. Each value is for the lowest structure found in which the adsorbate stays whole, counted from the clean slab and the free adsorbate, and is negative for binding. A member that reacted in every start, or in effect in its lowest structure, is missing. Reactions weren't searched for and no barrier was calculated, so a member with no remark on a lower product may be only metastable too. Members can also differ in their cell, as each one's coverage shows, and unlike surfaces in their slab's thickness and in how fully they're ended."], "members": [{"member": "GeH4", "note": "0.7 per nm²; no bond to the surface; counted from a metastable form of the clean slab; its class is unchecked against measurements", "r²SCAN+rVV10": -0.35, "rev-vdW-DF2": -0.25, "RPBE-D3": -0.28, "HSE06-D3": -0.38, "ωB97M-V": -0.37}, {"member": "AsH3", "note": "0.7 per nm²; As partly bonded to the surface's Ga at 3.09 Å; counted from a metastable form of the clean slab; its class is unchecked against measurements", "r²SCAN+rVV10": -0.42, "rev-vdW-DF2": -0.3, "RPBE-D3": -0.32, "HSE06-D3": -0.48, "ωB97M-V": -0.43}, {"member": "HBr", "note": "0.7 per nm²; hydrogen-bonded; counted from a metastable form of the clean slab; the search also met a lower product of a reaction, at -1.54 eV in r²SCAN+rVV10; its class is unchecked against measurements", "r²SCAN+rVV10": -0.4, "rev-vdW-DF2": -0.31, "RPBE-D3": -0.33, "HSE06-D3": -0.38, "ωB97M-V": -0.36}], "agreement": {"margin": 0.05, "all methods": {"on_each_member's_sign": {"agree": 3, "disagree": 0}, "on_each_pair's_order": {"agree": 0, "disagree": 0, "too_close_to_tell": 3}}, "rev-vdW-DF2 against r²SCAN+rVV10": {"on_each_member's_sign": {"agree": 3, "disagree": 0}, "on_each_pair's_order": {"agree": 0, "disagree": 0, "too_close_to_tell": 3}, "mean_difference": 0.103, "mean_absolute_difference_as_percent_of_the_mean_size": 26.5, "mean_absolute_difference_in_changes_between_members_as_percent_of_their_mean_size": null}, "RPBE-D3 against r²SCAN+rVV10": {"on_each_member's_sign": {"agree": 3, "disagree": 0}, "on_each_pair's_order": {"agree": 0, "disagree": 0, "too_close_to_tell": 3}, "mean_difference": 0.08, "mean_absolute_difference_as_percent_of_the_mean_size": 20.5, "mean_absolute_difference_in_changes_between_members_as_percent_of_their_mean_size": null}, "HSE06-D3 against r²SCAN+rVV10": {"on_each_member's_sign": {"agree": 3, "disagree": 0}, "on_each_pair's_order": {"agree": 1, "disagree": 0, "too_close_to_tell": 2}, "mean_difference": -0.0233, "mean_absolute_difference_as_percent_of_the_mean_size": 9.4, "mean_absolute_difference_in_changes_between_members_as_percent_of_their_mean_size": null}, "ωB97M-V against r²SCAN+rVV10": {"on_each_member's_sign": {"agree": 3, "disagree": 0}, "on_each_pair's_order": {"agree": 1, "disagree": 0, "too_close_to_tell": 2}, "mean_difference": 0.00333, "mean_absolute_difference_as_percent_of_the_mean_size": 6.0, "mean_absolute_difference_in_changes_between_members_as_percent_of_their_mean_size": null}}}]}